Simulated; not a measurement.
{"reaction": "MoH2Cp2 + AlCl3 → MoHCp2Cl + AlHCl2", "what": "Exchange of ligands in the gas: H on Mo changes places with Cl on the Al of AlCl3.", "abbreviations": {"Cp": "cyclopentadienyl, C5H5"}, "about": "One reaction of two uncharged molecules in the gas. The first is a precursor for atomic layer or chemical vapour deposition, a fragment of one or the product of its earlier exchanges, and the other a co-reactant, etchant, by-product or radical that it may meet. Such reactions run where doses overlap, and are only analogues of those on a surface. The reaction was listed by rule, so the same pair may react faster in another way, and its molecules may never have been made. Each is taken as a monomer, though some, such as BH3 and many of Al's, dimerise. Formulas show which atoms are joined, and no multiple bonds.", "method": {"program": "PySCF 2.15.1, in Gaussian basis sets with density fitting. Elements beyond Kr have scalar-relativistic core potentials, and lighter ones no relativity.", "search": "The learned potential OrbMol-v2 searched each molecule's shapes, conformers and spins. It sought the path from random guesses with the bonds half made, and by drawing the free molecules together, and followed each saddle down on both sides. Isomers of one complex are taken to interconvert freely.", "structures": "The lowest few forms of each molecule and the lowest path's saddles were relaxed in ωB97X-D3(BJ), in def2-TZVP with def2-SVP on C and H. So were that path's intermediates, and the reactants' complex and the deepest one where the potential binds them by over 34 kJ/mol, in one whole spin. That functional also gave the harmonic vibrations (by finite differences), the dipoles, the Mayer bond orders and the Hirshfeld charges, whose free atoms are spherical, spin-restricted Hartree–Fock ones.", "energies": "Single points on those structures in def2-TZVPD, with no counterpoise correction. ωB97M-V is the main method, and each molecule has the spin that is lowest in it. Open shells are unrestricted, and so is a singlet saddle, pair's complex or molecule with a partly filled d shell, where ωB97X-D3(BJ) finds that lower. Those states were tested for stability only in that functional, from which the others start. The d⁰ molecules of Cr, Ru and Os were tested too, unless a doubt says otherwise, but are taken as open shells only where all four functionals prefer that by 8 kJ/mol or more, since exact exchange favours it. Other singlet molecules are restricted and untested. r²SCAN has no exact exchange, and usually puts barriers too low. Spin–orbit coupling is left out, but for the levels of free O, OH and halogen atoms, which are from separate first-order PBE0 runs in our DFT code.", "thermal_terms": "Ideal gases at 1 bar, of rigid rotors with unscaled harmonic vibrations, each in one conformer. The entropy of modes under about 100 cm⁻¹ is damped by Grimme's formula. All the methods share these terms.", "rates": "Transition-state theory from the free reactants over each saddle, with Eckart's tunnelling. That is in series with their meeting, as hard spheres 5 Å across, and with the products' parting, by detailed balance with such a meeting (or for a single product, with its falling apart at kT/h). They're forward rates, in the limit of high pressure, with any complex in a steady state. An error of 10 kJ/mol changes one eightfold at 300 °C. The shared entropies' error can be tenfold too, and isn't in the spread."}, "known_errors": ["Against measurements on small molecules, ωB97M-V missed three of our five marks. Its reaction enthalpies are off by 7 kJ/mol on average (8%) in 27 cases with no transition metal, which passed, and by 20 (24%) in 14 with one, which missed. Its 16 rates of abstraction are off threefold on average, which passed. Its 12 other rates are off twentyfold, and their changes between like cases by 106%, which missed. The worst are its only two of transition metals: Ti(NMe2)4 with NH3 is ten million times too slow, for no known reason, and Fe(CO)4 with H2, which changes spin, 20,000 times too fast. Its 20 activation energies are off by 7 kJ/mol (42%), which missed. In that order CCSD(T), which lacks that Ti case, is off by 6%, 16%, elevenfold, eightfold and 21%. Four more cases have no calculated rate. Nearly all the rates are of silanes and germanes, and none is of Mo, W, Ru, Rh or Ir, nor of an exchange between centres, a silylation, an addition to an oxo or a transfer of O.", "In 47 random cases with a rate, most of them small, a separate search from other random starts gave one over ten times higher in 1 (2%), by 300,000 times, and over ten times lower in 2.", "DFT refines only the potential's lowest saddle for a stage, unless that fails. "], "molecules": {"MoH2Cp2": {"spin": "singlet", "reacting_bonds": ["Mo–H 1.67 Å, order 0.84"], "charges_e": ["Mo +0.35"], "dipole_D": 1.38, "symmetry_number": 2}, "AlCl3": {"spin": "singlet", "reacting_bonds": ["Al–Cl 2.07 Å, order 1.27"], "charges_e": ["Al +0.54"], "dipole_D": 0.0, "symmetry_number": 6}, "MoHCp2Cl": {"spin": "singlet", "reacting_bonds": ["Mo–Cl 2.46 Å, order 0.81"], "charges_e": ["Mo +0.43"], "dipole_D": 5.06, "symmetry_number": 1}, "AlHCl2": {"spin": "singlet", "reacting_bonds": ["Al–H 1.56 Å, order 0.96"], "charges_e": ["Al +0.54"], "dipole_D": 1.08, "symmetry_number": 2}}, "reaction_enthalpy_at_298_K_kJ_mol": {"ωB97M-V": 83.8, "PW6B95-D3(BJ)": 79.1, "PBE0-D3(BJ)": 84.6, "r²SCAN-D4": 86.1, "range": "7.0 kJ/mol, 8% of their mean size", "signs": "agree"}, "of_which_zero_point_kJ_mol": -1.1, "reaction_entropy_at_298_K_J_mol_K": 9.4, "ωB97M-V_reaction_free_energy_at_1_bar_kJ_mol": {"100 °C": 80.4, "200 °C": 79.6, "300 °C": 78.9, "400 °C": 78.1}, "paths": [{"whole_spin": "singlet", "tries": 104, "path": "The lowest found. A lower one may exist.", "stages": [{"saddle_between": "the reactants' complex and the products' complex, by descents on the potential, whose saddle is like this one", "imaginary_mode_cm-1": "346i", "enthalpy_over_the_free_reactants_at_298_K_kJ_mol": {"ωB97M-V": 23.1, "PW6B95-D3(BJ)": 11.0, "PBE0-D3(BJ)": 18.5, "r²SCAN-D4": 22.4, "range": "12.1 kJ/mol, 65% of their mean size", "signs": "agree"}, "of_which_zero_point_kJ_mol": 2.4, "entropy_at_298_K_J_mol_K": -173.8, "parting": ["Mo–H 2.47 Å, order 0.20", "Al–Cl 2.18 Å, order 0.85"], "forming": ["Mo–Cl 3.04 Å, order 0.31", "Al–H 1.59 Å, order 0.74"], "other_bonds_between_the_two": ["Mo–Al 3.48 Å, order 0.13"], "charge_on_the_first_reactants_atoms_e": 0.46, "structure_Å": "Mo 0.00 0.00 0.00; C -0.24 1.46 -1.76; H 0.60 1.85 -2.34; C -0.83 2.08 -0.63; H -0.46 2.99 -0.14; C -1.89 1.28 -0.15; H -2.53 1.51 0.71; C -1.97 0.14 -1.01; H -2.73 -0.64 -0.95; C -0.94 0.24 -2.00; H -0.77 -0.44 -2.83; C -0.80 -2.01 0.48; H -1.80 -2.34 0.22; C 0.37 -2.16 -0.35; H 0.42 -2.62 -1.33; C 1.49 -1.70 0.42; H 2.53 -1.68 0.10; C 1.00 -1.26 1.68; H 1.60 -0.77 2.45; C -0.40 -1.44 1.73; H -1.05 -1.20 2.57; H 1.36 0.11 -0.91; H -0.24 1.31 2.08; Al 0.99 2.24 2.47; Cl 2.31 1.81 0.80; Cl 1.91 1.56 4.27; Cl 0.42 4.29 2.41"}], "lowest_complexes_found": [{"what": "the reactants' complex", "enthalpy_over_the_free_reactants_at_298_K_kJ_mol": {"ωB97M-V": -142.3, "PW6B95-D3(BJ)": -151.8, "PBE0-D3(BJ)": -148.3, "r²SCAN-D4": -134.8, "range": "17.0 kJ/mol, 12% of their mean size", "signs": "agree"}, "entropy_at_298_K_J_mol_K": -168.7, "parting": ["Mo–H 1.67 Å, order 0.69", "Al–Cl 2.14 Å, order 1.05"], "forming": ["Mo–Cl 3.99 Å, order 0.00", "Al–H 1.95 Å, order 0.20"], "other_bonds_between_the_two": ["Mo–Al 2.76 Å, order 0.47", "H–Al 2.01 Å, order 0.19"], "charge_on_the_first_reactants_atoms_e": 0.51}]}], "rates": {"°C": [100, 200, 300, 400], "log10_rate_constant_cm3_per_molecule_and_s": {"ωB97M-V": [-20.8, -18.5, -17.7, -17.3], "PW6B95-D3(BJ)": [-20.2, -17.8, -16.7, -16.4], "PBE0-D3(BJ)": [-20.9, -18.5, -17.4, -17.0], "r²SCAN-D4": [-21.2, -18.7, -17.7, -17.3], "range": [1.0, 0.9, 1.0, 0.9]}, "ωB97M-V_log10_chance_per_collision": [-11.2, -9.0, -8.2, -7.8], "ωB97M-V_limited_at_300_°C_by": "a saddle", "ωB97M-V_tunnelling_factor_at_the_highest_saddle": [1.0, 1.0, 1.0, 1.0]}, "doubts": ["Some of these results are doubtful; see the notes after them."], "notes_on_the_results": {"doubts": ["At 100 °C and 1 bar a complex's free energy in ωB97M-V is 79 kJ/mol under both the free reactants' and the products'. So once collisions have cooled it the pair can be held there, and the products may come far more slowly than this rate, which counts only free reactants."]}, "run_times": ["search over shapes, conformers and spins, with the learned potential OrbMol-v2, 4 runs (4 to 23 atoms): 13 to 338 s each on 4 vCPUs (AMD EPYC, Intel Xeon).", "ωB97X-D3(BJ) relaxations and vibrations, and single points in four functionals, in PySCF, 2 runs (23 atoms): 2,501 to 3,878 s each on 8 vCPUs (AMD EPYC).", "ωB97X-D3(BJ) relaxations and vibrations, and single points in four functionals, in PySCF, 2 runs (4 atoms): 53 to 68 s each on 4 vCPUs (AMD EPYC).", "search for a reaction's path, with the learned potential OrbMol-v2 (27 atoms): 816 s on 16 vCPUs (Intel Xeon).", "ωB97X-D3(BJ) saddle search and vibrations, and single points in four functionals, in PySCF (27 atoms): 4,656 s on 16 vCPUs (AMD EPYC).", "ωB97X-D3(BJ) relaxation of a complex, its vibrations, and single points in four functionals, in PySCF (27 atoms): 6,338 s on 16 vCPUs (AMD EPYC)."]}